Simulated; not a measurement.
{"title": "H dissolved in Ti₂N, between its sites and at its vacancies", "series": ["H in conducting nitrides, at vacancies", "H in conducting nitrides, between the sites", "Light impurities in Ti₂N, at N vacancies", "Light impurities in Ti₂N, at Ti vacancies", "Light impurities in Ti₂N, between the sites"], "method": "Plane-wave PAW DFT in VASP 6.6.1, in a neutral periodic cell of the ideal crystal, of fixed size, with no spin–orbit coupling. The supercells have no spin, though PBEsol tested the guest's main structures for a moment. The learned potentials PET-MAD-S 1.6 and PET-OMat-S 1.0 proposed structures and shaped the optimiser's steps, and give none of the values. r²SCAN relaxed them with quicker settings: a coarse 2×2×2 k-mesh, a smearing of 0.2 eV, a cutoff of 400 eV, and softer PAW datasets, some with fewer semicore shells. Those also gave the guest's force constants, by central differences with the host held still. Its final energies are single points at 500 eV, with the recommended or harder datasets, on a 5×5×5 mesh in the coarse mesh's density (Harris's energy), extrapolated from a smearing of 0.1 eV to none. For those each structure was given any symmetry that it had within 0.1 Å, and stretched to those datasets' lattice, which was relaxed at 800 eV. r²SCAN+rVV10, PBEsol and RPBE gave single points at those structures on the coarse mesh, stretched to each one's own lattice (for r²SCAN+rVV10 only to first order, by the pressure), and take r²SCAN's correction for the mesh and its force constants. Each relaxed its own gases and elements.", "search": "Each potential relaxed the guest from starts all over the crystal and within 2.8 Å of each vacancy, and shook the lowest forms. Forms with a neighbour of another element in the vacancy, and the guest at that neighbour's site, were also sought. r²SCAN screened the unlike low ones by single points, and relaxed the likeliest. A lower form can be missed, and the guest meets no other defect or guest. Twenty random cases were searched again, harder and from another seed but with the same potentials. They gave no lower interstitial, and one trap that was 0.04 eV lower. ", "definitions": "A solution energy is that of putting one guest atom in the crystal, in the lowest form found, and is positive where that costs energy. It's static unless it has the zero-point energies, of the guest and the gas alone. At a vacancy the guest may take the empty site or lie beside it, and the removed atom joins its own pure element (N₂ gas; hexagonal close-packed Ti), so those energies are lower in a crystal that is poor in that element, and the sites are not for one equilibrium. A binding energy is that gained when an interstitial guest meets a vacancy that is already there. A solubility is the guests per host atom in equilibrium with 1 bar of each named gas, for an ideal gas and guests that don't meet. Above about −2 it only says how far the guest's activity must fall for the solution to be dilute, and any compound that the guest forms with the host would cap it. Values at a temperature count the guest's own harmonic vibrations and its equivalent places, but not the host's vibrations, expansion, melting or changes of phase, which can be worth a decade or two. A relaxation volume is the defect's swelling of the crystal at a fixed shape: the rise in the cell's pressure times its volume, over the bulk modulus for an even scaling of the perfect crystal. A free crystal's can differ much where the crystal is anisotropic or its atoms shift under pressure, and a small one even in sign. The strain energy is roughly what the even swelling would release, and hasn't been taken off.", "known_errors": "We found no sound measurement for this sort of guest and host, so these values are unchecked. In tests, a still finer mesh moved solution and binding energies by up to 0.07 eV (6%) in eight cases, harder datasets at 600 eV by up to 0.04 eV (1%) in six, and a self-consistent density moved five solution energies by up to 0.03 eV (1%). Seventeen metals' vacancies were within 3% of a second program's. The fine mesh's own correction can be 0.6 eV (20 to 60%), so the other methods, which borrow it, aren't wholly independent. The cell's size wasn't tested. Relaxation volumes come from the coarse mesh, and were up to 12% off for five interstitials, and probably about 20% for copper's vacancy, though one doubtful test gave 50%.", "host": {"name": "Ti₂N", "structure": "anti-rutile", "space_group": "P4_2/mnm (136)", "r²SCAN lattice constants, Å": [4.943, 4.943, 3.028], "r²SCAN bulk modulus, under a uniform stretch with no relaxation, GPa": 217, "supercell": "96 sites, about 12 Å or more from their images", "formation energy, eV per atom": {"r²SCAN": -1.45, "r²SCAN+rVV10": -1.51, "PBEsol": -1.47, "RPBE": -1.18}, "r²SCAN mean Bader charges, e": {"Ti": 1.01, "N": -2.02}}, "forms": {"as an interstitial": {"solution energy, eV": {"from H₂ gas": {"static": {"r²SCAN": -0.47, "r²SCAN+rVV10": -0.52, "PBEsol": -0.64, "RPBE": -0.28}, "with zero-point energies": {"r²SCAN": -0.41, "r²SCAN+rVV10": -0.46, "PBEsol": -0.57, "RPBE": -0.21}}}, "agreement": "r²SCAN, r²SCAN+rVV10, PBEsol and RPBE put the static solution energy from H₂ gas from -0.64 to -0.28 eV, a spread of 77% of r²SCAN's value.", "log₁₀ of the solubility in this form": {"under H₂": {"100 °C": {"r²SCAN": 2.5, "r²SCAN+rVV10": 3.2, "PBEsol": 4.8, "RPBE": -0.1}, "400 °C": {"r²SCAN": -0.2, "r²SCAN+rVV10": 0.2, "PBEsol": 1.0, "RPBE": -1.7}, "800 °C": {"r²SCAN": -1.5, "r²SCAN+rVV10": -1.2, "PBEsol": -0.7, "RPBE": -2.4}}}, "r²SCAN's lowest form": {"form": "The guest lies 1.93 Å from the nearest site, which is one of Ti.", "guest's nearest atoms' distances, Å": {"Ti": [1.95, 1.95, 1.95, 1.95]}, "guest's Bader charge, e": -0.79, "guest's Bader volume, Å³": 6.2, "quanta of the guest's vibrations, meV": [79, 161, 161], "relaxation volume, Å³": 0.7, "strain energy of the fixed cell, eV": 0.0, "atoms around the guest (x y z from it, Å)": "Ti -1.02 1.47 0.77; Ti -1.47 -1.02 -0.77; Ti 1.02 -1.47 0.77; Ti 1.47 1.02 -0.77; N -2.48 0.00 0.76; N 0.00 2.48 -0.76; N 2.48 0.00 0.76; N 0.00 -2.48 -0.76; Ti 1.02 -1.48 -2.29; Ti -1.02 1.48 -2.29; Ti 1.48 1.02 2.29; Ti -1.48 -1.02 2.29; N 2.47 0.00 -2.27; N -2.47 0.00 -2.27; N 0.00 -2.47 2.27; N 0.00 2.47 2.27"}}, "at the N vacancy": {"lone vacancy's formation energy, eV": {"r²SCAN": 4.51, "r²SCAN+rVV10": 4.68, "PBEsol": 4.7, "RPBE": 3.74}, "solution energy, with the making of the vacancy, eV": {"from H₂ gas": {"static": {"r²SCAN": 3.66, "r²SCAN+rVV10": 3.78, "PBEsol": 3.7, "RPBE": 3.13}, "with zero-point energies": {"r²SCAN": 3.69, "r²SCAN+rVV10": 3.81, "PBEsol": 3.74, "RPBE": 3.16}}}, "binding energy, eV": {"static": {"r²SCAN": 0.38, "r²SCAN+rVV10": 0.38, "PBEsol": 0.36, "RPBE": 0.33}, "with zero-point energies": {"r²SCAN": 0.41, "r²SCAN+rVV10": 0.41, "PBEsol": 0.39, "RPBE": 0.37}}, "agreement": "r²SCAN, r²SCAN+rVV10, PBEsol and RPBE put the static binding energy from 0.33 to 0.38 eV, a spread of 13% of r²SCAN's value.", "log₁₀ of the vacancies per host atom that would trap half of the guests": {"100 °C": {"r²SCAN": -5.7, "r²SCAN+rVV10": -5.7, "PBEsol": -5.5, "RPBE": -5.1}, "400 °C": {"r²SCAN": -3.3, "r²SCAN+rVV10": -3.3, "PBEsol": -3.1, "RPBE": -3.0}, "800 °C": {"r²SCAN": -2.2, "r²SCAN+rVV10": -2.2, "PBEsol": -2.1, "RPBE": -2.0}}, "in r²SCAN": {"form": "The guest is on a site of N, 0.0 Å from its centre.", "guest's nearest atoms' distances, Å": {"Ti": [2.03, 2.03, 2.15, 2.15, 2.15, 2.15]}, "guest's Bader charge, e": -0.82, "guest's Bader volume, Å³": 6.2, "quanta of the guest's vibrations, meV": [86, 97, 154], "relaxation volume, Å³": 0.4, "strain energy of the fixed cell, eV": 0.0, "atoms around the guest (x y z from it, Å)": "Ti 1.44 1.44 0.00; Ti -1.44 -1.44 0.00; Ti 1.03 -1.03 -1.59; Ti -1.03 1.03 -1.59; Ti 1.03 -1.03 1.59; Ti -1.03 1.03 1.59; N 0.00 0.00 -3.07; N 0.00 0.00 3.07"}}, "at the Ti vacancy": {"lone vacancy's formation energy, eV": {"r²SCAN": 3.83, "r²SCAN+rVV10": 3.98, "PBEsol": 4.06, "RPBE": 3.44}, "solution energy, with the making of the vacancy, eV": {"from H₂ gas": {"static": {"r²SCAN": 2.98, "r²SCAN+rVV10": 3.08, "PBEsol": 3.09, "RPBE": 2.83}, "with zero-point energies": {"r²SCAN": 3.02, "r²SCAN+rVV10": 3.12, "PBEsol": 3.14, "RPBE": 2.87}}}, "binding energy, eV": {"static": {"r²SCAN": 0.38, "r²SCAN+rVV10": 0.38, "PBEsol": 0.32, "RPBE": 0.34}, "with zero-point energies": {"r²SCAN": 0.4, "r²SCAN+rVV10": 0.4, "PBEsol": 0.34, "RPBE": 0.36}}, "agreement": "r²SCAN, r²SCAN+rVV10, PBEsol and RPBE put the static binding energy from 0.32 to 0.38 eV, a spread of 16% of r²SCAN's value.", "log₁₀ of the vacancies per host atom that would trap half of the guests": {"100 °C": {"r²SCAN": -5.9, "r²SCAN+rVV10": -5.9, "PBEsol": -5.2, "RPBE": -5.3}, "400 °C": {"r²SCAN": -3.5, "r²SCAN+rVV10": -3.6, "PBEsol": -3.1, "RPBE": -3.2}, "800 °C": {"r²SCAN": -2.4, "r²SCAN+rVV10": -2.5, "PBEsol": -2.2, "RPBE": -2.3}}, "in r²SCAN": {"form": "The guest lies 1.74 Å from the nearest site, which is one of Ti. Site with no atom of its own within 0.7 Å: Ti (1.8 Å from the guest).", "guest's nearest atoms' distances, Å": {"Ti": [1.84, 2.08, 2.08], "N": [2.35]}, "guest's Bader charge, e": -0.66, "guest's Bader volume, Å³": 7.0, "quanta of the guest's vibrations, meV": [78, 94, 183], "relaxation volume, Å³": -2.7, "strain energy of the fixed cell, eV": 0.0, "atoms around the guest (x y z from it, Å)": "Ti -1.37 1.23 0.00; Ti -0.79 -1.27 -1.45; Ti -0.79 -1.27 1.45; N 0.20 -2.34 0.00; Ti 1.17 1.59 1.52; Ti 1.17 1.59 -1.52; N 0.18 2.61 0.00; N -2.31 0.16 1.52; N -2.31 0.16 -1.52; N 2.64 0.16 -1.54; N 2.64 0.16 1.54; Ti -3.30 -0.85 0.00; Ti -1.30 1.17 3.03; Ti -1.30 1.17 -3.03"}}}, "run_times": ["a perfect crystal, relaxed in r²SCAN in VASP, 3 runs (2 to 6 atoms): 251 to 733 s each on 32 vCPUs (AMD EPYC).", "a perfect crystal, relaxed in PBEsol in VASP, 2 runs (2 to 6 atoms): 151 to 274 s each on 32 vCPUs (AMD EPYC).", "a perfect crystal, relaxed in RPBE in VASP, 2 runs (2 to 6 atoms): 138 to 356 s each on 32 vCPUs (AMD EPYC).", "a perfect crystal, relaxed in r²SCAN+rVV10 in VASP, 2 runs (2 to 6 atoms): 262 to 599 s each on 32 vCPUs (AMD EPYC).", "a reference gas, relaxed in r²SCAN in VASP, with its vibrations, 2 runs (2 atoms): 197 to 351 s each on 16 vCPUs (AMD EPYC).", "a reference gas, relaxed in PBEsol in VASP, with its vibrations, 2 runs (2 atoms): 131 to 195 s each on 16 vCPUs (AMD EPYC).", "a reference gas, relaxed in RPBE in VASP, with its vibrations, 2 runs (2 atoms): 90 to 185 s each on 16 vCPUs (AMD EPYC).", "a reference gas, relaxed in r²SCAN+rVV10 in VASP, with its vibrations, 2 runs (2 atoms): 550 to 1,448 s each on 16 vCPUs (AMD EPYC).", "single points in r²SCAN and r²SCAN+rVV10 in VASP, with Bader charges by critic2, and r²SCAN's levels on the fine mesh, 8 runs (95 to 97 atoms): 2,481 to 9,407 s each on 32 vCPUs (AMD EPYC, Intel Xeon).", "a PBEsol single point in VASP, on the coarse mesh, 8 runs (95 to 97 atoms): 418 to 770 s each on 16 vCPUs (AMD EPYC, Intel Xeon).", "a RPBE single point in VASP, on the coarse mesh, 8 runs (95 to 97 atoms): 721 to 1,399 s each on 16 vCPUs (AMD EPYC, Intel Xeon).", "a search for forms and paths with the learned potential PET-MAD-S 1.6, which only proposes structures (97 atoms): 599 s on 8 vCPUs (AMD EPYC).", "a search for forms and paths with the learned potential PET-OMat-S 1.0, which only proposes structures (97 atoms): 904 s on 8 vCPUs (AMD EPYC).", "the choice of the next runs, with any further paths from the learned potential PET-MAD-S 1.6, 6 runs: 2 to 3 s each on 4 vCPUs (AMD EPYC, Intel Xeon).", "a r²SCAN single point in VASP, to screen a proposed structure, 23 runs (95 to 97 atoms): 454 to 1,091 s each on 16 vCPUs (AMD EPYC, Intel Xeon).", "a r²SCAN relaxation in VASP, with the guest's force constants, 7 runs (96 to 97 atoms): 1,213 to 3,880 s each on 32 vCPUs (AMD EPYC).", "a r²SCAN search for a saddle in VASP, with the guest's force constants and a descent to its ends, 4 runs (97 atoms): 1,079 to 7,825 s each on 32 vCPUs (AMD EPYC, Intel Xeon).", "a r²SCAN search for a saddle in VASP, from an elastic band, with the guest's force constants and a descent to its ends (97 atoms): 5,259 s on 32 vCPUs (AMD EPYC).", "PBEsol single points in VASP, with and without spin, 4 runs (96 to 97 atoms): 1,122 to 1,930 s each on 16 vCPUs (AMD EPYC, Intel Xeon).", "a search for single sites' forms with the learned potential PET-MAD-S 1.6, which only proposes structures, 2 runs (95 atoms): 283 to 437 s each on 4 vCPUs (AMD EPYC, Intel Xeon).", "a search for single sites' forms with the learned potential PET-OMat-S 1.0, which only proposes structures, 2 runs (95 atoms): 299 to 453 s each on 4 vCPUs (AMD EPYC).", "a r²SCAN relaxation in VASP, 2 runs (95 atoms): 684 to 1,169 s each on 32 vCPUs (AMD EPYC, Intel Xeon).", "a search for the guest's forms at a vacancy with the learned potential PET-MAD-S 1.6, which only proposes structures, 4 runs (96 atoms): 159 to 324 s each on 8 vCPUs (AMD EPYC).", "a search for the guest's forms at a vacancy with the learned potential PET-OMat-S 1.0, which only proposes structures, 2 runs (96 atoms): 128 to 130 s each on 8 vCPUs (AMD EPYC)."]}